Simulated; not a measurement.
{"formula": "NaLaSiS4", "space_group": "P2_1", "property": "Bader charges", "method": {"name": "r²SCAN, with Bader's analysis of the density", "program": "our DFT code", "known_error": "In our tests on over 100 crystals, our DFT code's and VASP's mean charges of an element differed by 0.01 e in the median, and by about 0.3 e at most, in perchlorates, where our DFT code's match a calculation with all the electrons."}, "notes": ["A Bader charge is not an oxidation state: in a salt it's usually smaller, and in an alloy it also counts how the atoms share the space.", "Our own script averages the atoms' charges, and gives any maximum of the density on a bond between two like atoms of a non-metal or metalloid to those atoms.", "The remaining notes are on the crystal's structure and ground state.", "The gap in r²SCAN is typically 20 to 30% too narrow, by our tests."], "values": {"mean_charges_e": {"Na": 0.89, "La": 1.96, "Si": 2.7, "S": -1.39}, "mean_basin_volumes_Å3": {"Na": 10.6, "La": 20.9, "Si": 5.4, "S": 33.2}}, "structure": {"cell": {"a": 6.557, "b": 6.665, "c": 8.042, "beta": 105.15}, "sites": [["Na", "2a", 0.2461, 0, 0.4451], ["La", "2a", 0.273, 0.9697, 0.9473], ["Si", "2a", 0.2729, 0.4414, 0.2002], ["S", "2a", 0.0672, 0.4202, 0.3593], ["S", "2a", 0.1095, 0.4118, 0.9337], ["S", "2a", 0.4616, 0.7054, 0.2402], ["S", "2a", 0.4958, 0.7097, 0.7487]], "relaxed_in": "r²SCAN", "starting_structure": "a guess, made by putting other elements into another crystal's structure, and relaxing or resizing it with learned potentials"}, "ground_state": {"method": "r²SCAN", "program": "our DFT code", "energy_above_hull_meV_per_atom": 0, "magnetic_order": "none"}, "run_times": {"this_property": ["Our DFT code, r²SCAN single point with Bader charges (14 atoms, 120 k-points): 16 s on 16 vCPUs (Intel Xeon)."]}}